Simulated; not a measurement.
{"property": "ideal tensile strength", "host": "MoSi2", "host_structure": "C40", "load": "tension along [1 0 -1 0]", "series": ["Ideal strengths of C40 MoSi2", "The ideal strength of C40 crystals in tension along [1 0 -1 0]"], "definition": "The crystal is stretched along [1 0 -1 0], which is z, with its atoms and the other five stresses relaxed. The x axis is along [-1 2 -1 0]. The ideal strength is the first peak of the true stress against the engineering strain, along a path that keeps the cell's periodicity and the symmetry that the load leaves. It is an upper bound for a crystal with no defects, and real ones usually fail far below it.", "method": "r²SCAN, PBEsol and RPBE each relaxed the crystal and followed its own path, in VASP 6.6.1 (a patched build), in a cell of 9 atoms with 972 k-points and Methfessel–Paxton smearing of 0.2 eV. All values are from plane waves to 600 eV and the PAW datasets Mo_sv_GW and Si. Stresses were corrected for the basis's Pulay stress. An optimiser of ours relaxed whatever the load's symmetry leaves free, until what was left should change the stress by about 1% or 0.02 GPa, though a point, even the peak, can be some 6% high where the crystal is about to give way. The highest point was then nudged, within that symmetry, and relaxed again more tightly. A fall of under 2% or 0.12 GPa isn't counted as a peak. The peak is the highest calculated point, so its strain can be off by half a step, and its stress can be about 2% low. The runs had no spin, and at the highest stress a start from parallel moments found no lower state. r²SCAN's path was tested near its highest stress, and further back if it was unstable there. The test took the phonons by finite displacements (Phonopy), at the 2 wavevectors of a supercell of 18 atoms with 192 k-points, and long waves in every direction from the elastic constants under that stress. It misses instabilities at other wavevectors, and any that has healed by that strain. Wavevectors are in the conventional cell's reciprocal vectors. There is no spin–orbit coupling, zero-point motion or temperature.", "known_errors": "On the cases calculated so far, the main method missed its check against published measurements, most of them taken from abstracts or at second hand: the limit in tension should be at least the strength of the best whiskers, nanowires and sheets, and was 2.4 times that at the median of 31 axes. But it was over 10% below in 5, mostly fcc metals along [1 1 0], whose measurements are themselves doubtful. Over all, the order was right in 84% of the pairs whose measurements differ by over 30%. In a sample of cases, a finer k-mesh with less smearing moved most peaks by under 1%, but several metals' by up to 7%. Where a curve pauses, the mesh can also decide whether that pause counts as the first peak, and so change the value severalfold. Single points in a second code, our DFT code, on the same structures gave most peak stresses within 2%, and all over 1 GPa within 6%. A metal's first slope is less certain than its peak. ", "doubts": ["Some of these results are doubtful; see the notes after them."], "peak_stress_GPa": {"r2SCAN": 25.7, "PBEsol": 25.1, "RPBE": 22.4}, "agreement": "The methods span 3.3 GPa, or 14% of their mean size.", "strain_at_the_peak_percent": {"r2SCAN": 13.9, "PBEsol": 14.0, "RPBE": 13.9}, "how_the_path_ends": {"r2SCAN, PBEsol and RPBE": "The stress passes through a smooth peak."}, "earlier_instability": "In r²SCAN no tested phonon or long wave is clearly unstable at a strain of 12.5%, where the stress is 99% of its highest.", "peak_stress_over_modulus_under_this_load_r2SCAN": 0.064, "unstrained_crystal": {"space_group": "P6_222 (180)", "conventional_cell_to_which_the_indices_refer": {"r2SCAN": {"a_ang": 4.584, "c_ang": 6.577, "gamma": 120.0}, "PBEsol": {"a_ang": 4.576, "c_ang": 6.57, "gamma": 120.0}, "RPBE": {"a_ang": 4.63, "c_ang": 6.634, "gamma": 120.0}}, "modulus_under_this_load_from_the_elastic_constants_r2SCAN_GPa": 402, "the_same_from_a_parabola_through_the_path's_first_three_points_r2SCAN_GPa": 402, "structure_r2SCAN": {"cell_ang": [[-2.292, 0.0, 3.97], [4.584, 0.0, 0.0], [0.0, 6.577, 0.0]], "atoms_ang": ["Mo -1.146 3.288 1.985", "Mo 2.292 1.096 0.000", "Mo 1.146 5.480 1.985", "Si 1.126 3.288 0.650", "Si 2.292 1.096 2.669", "Si 3.458 5.480 0.650", "Si 1.166 3.288 3.320", "Si 0.000 1.096 1.301", "Si -1.166 5.480 3.320"]}}, "path_r2SCAN": {"columns": ["strain_percent", "stress_GPa", "energy_meV_per_atom", "volume_change_percent", "strain_along_x_percent", "strain_along_y_percent", "the_Mo–Si_bond_that_stretches_most_ang"], "rows": ["0.0 | -0.02 | 0.0 | 0.0 | 0.0 | 0.0 | 2.669", "1.0 | 3.82 | 1.6 | 0.6 | -0.1 | -0.3 | 2.698", "2.5 | 8.93 | 9.6 | 1.6 | -0.2 | -0.6 | 2.742", "5.0 | 15.6 | 35.0 | 3.2 | -0.5 | -1.2 | 2.821", "7.5 | 20.5 | 71.9 | 4.7 | -0.8 | -1.8 | 2.906", "10.0 | 23.8 | 116.7 | 6.2 | -1.1 | -2.4 | 2.996", "12.5 | 25.6 | 166.2 | 7.6 | -1.5 | -2.9 | 3.091", "13.9 | 25.7 | 195.2 | 8.4 | -1.6 | -3.3 | 3.147", "15.0 | 25.5 | 216.8 | 8.9 | -1.7 | -3.7 | 3.192", "16.2 | 25.0 | 241.4 | 9.5 | -1.8 | -4.0 | 3.244", "17.5 | 23.4 | 264.9 | 10.2 | -1.8 | -4.5 | 3.307"]}, "tests_of_stability_r2SCAN": {"columns": ["strain_percent", "lowest_phonon", "stiffness_of_the_softest_long_wave_GPa"], "rows": ["12.5 | 2.65 THz at q = (0, 0, 0.5) | 24.7"]}, "path_PBEsol_strain_percent_and_stress_GPa": "0.0 0.01; 1.0 3.8; 2.5 8.77; 5.0 15.3; 7.5 20.1; 10.0 23.3; 12.5 25.0; 14.0 25.1; 15.0 25.0; 16.2 24.7; 17.5 23.7", "path_RPBE_strain_percent_and_stress_GPa": "0.0 0.0; 1.0 3.4; 2.5 7.85; 5.0 13.8; 7.5 18.1; 10.0 20.9; 12.5 22.2; 13.9 22.4; 15.0 22.3; 16.2 21.8; 17.5 20.6", "at_the_highest_stress_r2SCAN": {"space_group": "C222 (21)", "stresses_xx_yy_zz_yz_xz_xy_GPa_tension_positive": [-0.02, -0.01, 25.7, 0.0, 0.0, 0.0], "bonds_in_the_cell_with_their_lengths_unstrained_and_here_ang": ["2 Mo–Si: 2.67 to 3.15", "4 Mo–Si: 2.64 to 3.06", "2 Si–Si: 2.67 to 2.93", "2 Si–Si: 2.67 to 2.87", "2 Si–Si: 2.60 to 2.77", "1 Si–Si: 2.60 to 2.75", "2 Si–Si: 2.67 to 2.76", "4 more sets", "4 Mo–Si: 2.64 to 2.64", "8 Mo–Si: 2.57 to 2.54", "4 Si–Si: 2.55 to 2.48"], "structure": {"cell_ang": [[-2.255, 0.0, 4.523], [4.511, 0.0, 0.0], [0.0, 6.357, 0.0]], "atoms_ang": ["Mo -1.128 3.153 2.262", "Mo 2.255 1.060 0.000", "Mo 1.128 5.323 2.262", "Si 1.129 3.190 0.799", "Si 2.255 1.060 3.147", "Si 3.382 5.286 0.799", "Si 1.127 3.190 3.724", "Si 0.000 1.060 1.376", "Si -1.127 5.286 3.724"]}}, "notes_on_the_results": {"doubts": ["This crystal was treated as a metal, though r²SCAN gives it a gap of about 0.2 eV, so no hybrid was run."]}, "run_times": ["r²SCAN relaxation of the crystal, in VASP (9 atoms): 336 s on 32 vCPUs (AMD EPYC).", "r²SCAN relaxations along the path, in VASP, 2 runs (9 atoms): 719 to 1,279 s each on 32 vCPUs (AMD EPYC).", "r²SCAN single point at the peak, and a trial of moments, in VASP (9 atoms): 358 s on 32 vCPUs (Intel Xeon).", "r²SCAN phonons and stiffness of the unstrained crystal, in VASP (36 atoms): 5,194 s on 32 vCPUs (AMD EPYC).", "r²SCAN phonons and stiffness of the strained crystal, in VASP (18 atoms): 6,361 s on 32 vCPUs (AMD EPYC).", "PBEsol relaxation of the crystal, in VASP (9 atoms): 80 s on 32 vCPUs (AMD EPYC).", "PBEsol relaxations along the path, in VASP (9 atoms): 1,044 s on 32 vCPUs (AMD EPYC).", "RPBE relaxation of the crystal, in VASP (9 atoms): 117 s on 32 vCPUs (Intel Xeon).", "RPBE relaxations along the path, in VASP (9 atoms): 938 s on 32 vCPUs (AMD EPYC)."]}